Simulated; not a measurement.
{"property": "nucleation of a metal on a surface: a small cluster, flat against heaped", "metal": "Pd", "atoms": 2, "substrate": "bare RuO₂(110)", "series": ["Pd clusters on bare RuO₂(110), by the number of atoms", "Clusters of 2 atoms on bare RuO₂(110), by the metal", "Clusters of 2 Pd atoms, by the substrate"], "slab": "The slab was cut from the bulk crystal, with 3 trilayers. The lowest is held at the bulk's places. Its cell has 108 atoms. This slab's lowest state is magnetic in r²SCAN+rVV10, and more weakly so in RPBE, which wasn't checked against a measurement.", "method": "Plane-wave PAW DFT, with a dipole correction, a 3×3 k-mesh and 0.15 eV of Gaussian smearing, from which the energies are extrapolated to none. PBEsol (cutoff 510 eV) chose the structures. r²SCAN+rVV10 (570 eV) and RPBE (510 eV) relaxed those again wherever they give a value, with no wider search. All are on r²SCAN+rVV10's lattice. In the DFT code each final energy had a search for lower electronic states with collinear spins, which doesn't try every magnetic order. There is no spin–orbit, zero-point or thermal term, and no vibrations were calculated. The free atom is in each method's lowest state, which needn't be the real atom's.", "search": "The learned potentials PET-MAD-S v1.6.0 and PET-OMat-S v1.0.0 (with D3) and a third one relaxed 350 random, grown and altered starts, and any that split or came within 4.3 Å of its periodic image was dropped. PBEsol at 450 eV on a 2×2 k-mesh shifted off Γ began to relax 8 of their low structures, and went on with 4, of which 2 had the full settings. A potential also chose some of the relaxations' steps, but every structure here ends on DFT's own forces (at most 0.06 eV/Å, or 0.08 in the other relaxed methods).", "definitions": "A cluster is heaped if an atom sits on top of others, or stands over 1.2 Å above one and clearly further from the slab, so an upright one counts. Any other is called flat, and can be tilted, puckered or even three-dimensional. Either may be a saddle. One under which a bond of the slab has parted counts apart, as reacted. Reactions, alloying and defects weren't searched for. But for their difference, the energies are of the lower of flat and heaped, and a positive binding is a gain.", "known_errors": "This method missed our own marks against measurements. In r²SCAN+rVV10, dimers' binding on metals had a median error of 47% (0.09 eV; always guessing the measured median gives 34%), too strong in 6 of 14, with the right sign in 10 of 11 changes over 0.1 eV. Lone atoms' binding, nearly all on metals, had a median error of 26% (0.53 eV; always guessing the measured median gives 15%), too strong in 21 of 26, with the right sign in 48 of 62 changes over 0.1 eV. Whether the flat cluster of six is the lower gave the observed wetting in 50 of 59 pairs, and wrongly said 'wets' in 9 and 'does not wet' in 0, while guessing that metals alone are wetted gets 50. No nitride, silica or passivated face was among these. A search of twice the effort from another seed, on 25 random pairs of this sort, ended over 0.1 eV lower for 8 of 129 structures and as much higher for 1 (by at most 1.2 eV, or 11% of that one's binding against free atoms). It found 6 forms that the first hadn't, and missed 3. With a denser mesh (and a metal one layer thicker) or a wider sheet, the binding per atom of 12 clusters of four against free atoms moved by at most 0.09 eV (2%). Heaped less flat moved by at most 0.11 eV (10% of its mean size), but for one case whose new search missed the lowest heap, by 2.0 eV.", "doubts": ["Bulk Pd is magnetic in r²SCAN+rVV10 and RPBE, which the real metal isn't.", "Some of these results are doubtful; see the notes after them."], "energies_eV": {"binding per atom, against lone adatoms": {"PBEsol": 0.35, "r²SCAN+rVV10": 0.3, "RPBE": 0.22}, "binding of the last atom, against a lone adatom": {"PBEsol": 0.71, "r²SCAN+rVV10": 0.6, "RPBE": 0.44}, "energy per atom over the bulk metal": {"PBEsol": 1.59, "r²SCAN+rVV10": 1.53, "RPBE": 1.25}, "binding per atom, against free atoms": {"PBEsol": 2.86, "r²SCAN+rVV10": 2.91, "RPBE": 1.84}}, "agreement_on_the_sign": {"binding per atom, against lone adatoms": "all 3 methods agree"}, "forms_not_found": {"heaped": "The potentials' search gave no heaped structure, so DFT tried none."}, "structures_in_PBEsol": {"surface_cell_ang": [[11.25, 0.0], [-4.16, 10.45]], "flat": {"shape": "a line", "raised_atoms": 0, "distances_between_neighbours_ang": [2.64], "each_atom's_nearest_in_the_slab_ang": ["O 2.03", "O 2.03"], "heights_over_the_clean_slab's_highest_atom_but_H_ang": [1.05, 1.05], "largest_move_of_a_slab_atom_but_H_ang": 0.26, "bader_charge_e": 0.53, "atoms'_Hirshfeld_moments_muB": [0.0, 0.0], "moment_of_the_cell_muB": 5.0, "work_function_eV": 4.82, "binding_within_the_cluster_lifted_off_and_frozen_eV": 1.37, "binding_of_that_frozen_cluster_to_the_slab_eV": 4.34, "distance_to_its_periodic_image_ang": 9.2, "atoms_from_its_middle_ang": ["Pd -1.09 0.74 0.00", "Pd 1.09 -0.74 0.00"], "nearest_slab_atoms_ang": ["O -2.26 -0.61 -0.96", "O 0.27 -2.33 -0.96", "Ru 1.94 0.11 -2.30", "Ru -0.62 1.84 -2.30", "O -0.02 -0.03 -2.45", "O 2.59 -1.76 -2.26", "O -2.59 1.76 -2.26", "Ru -1.10 -1.62 -2.21", "Ru -3.66 0.14 -2.14", "Ru 1.48 -3.35 -2.14"]}}, "lone_adatom": {"binding_against_the_free_atom_eV": {"PBEsol": 2.5, "r²SCAN+rVV10": 2.61, "RPBE": 1.62}, "in_PBEsol": {"each_atom's_nearest_in_the_slab_ang": ["O 2.02"], "heights_over_the_clean_slab's_highest_atom_but_H_ang": [1.05], "largest_move_of_a_slab_atom_but_H_ang": 0.26, "bader_charge_e": 0.31, "atoms'_Hirshfeld_moments_muB": [0.0], "moment_of_the_cell_muB": 4.6, "work_function_eV": 5.0}}, "free_atom's_unpaired_electrons": {"PBEsol": 0.0, "r²SCAN+rVV10": 0.0, "RPBE": 0.0}, "bulk_metal_cohesive_energy_eV": {"PBEsol": 4.44, "r²SCAN+rVV10": 4.44, "RPBE": 3.09}, "clean_slab_in_PBEsol": {"work_function_eV": 5.39}, "notes_on_the_results": {"doubts": ["The clean slab is magnetic in PBEsol, r²SCAN+rVV10 and RPBE, which may be an artefact, and the energies there include whatever of that magnetism the metal quenches."]}, "run_times": ["relaxations with a learned potential, and not DFT, 5 runs (109 to 110 atoms): 1 to 20 s each on one shared H100.", "search for a cluster's structures on the learned potential PET-MAD-S v1.6.0, 2 runs (109 to 110 atoms): 372 to 861 s each on 8 vCPUs (AMD EPYC).", "search for a cluster's structures on the learned potential PET-OMat-S v1.0.0, 2 runs (109 to 110 atoms): 184 to 587 s each on 8 vCPUs (AMD EPYC).", "PBEsol points of a first look at a cluster, in the DFT code, 9 runs (109 to 110 atoms): 14 to 25 s each on one H100.", "PBEsol points of a first look at a cluster (first steps chosen on PET-MAD-S v1.6.0, corrected to them), in the DFT code, 2 runs (109 to 110 atoms): 23 to 26 s each on one H100.", "PBEsol points of a first look at a cluster (first steps chosen on PET-OMat-S v1.0.0, corrected to them), in the DFT code, 5 runs (109 to 110 atoms): 22 to 51 s each on one H100.", "PBEsol points that relax a cluster, in the DFT code, 5 runs (109 to 110 atoms): 20 to 45 s each on one H100.", "PBEsol points that relax a cluster, with the search for lower states (first steps chosen on PET-MAD-S v1.6.0, corrected to them), in the DFT code (110 atoms): 53 s on one H100.", "PBEsol points that relax a cluster, with the search for lower states, in the DFT code, 2 runs (109 to 110 atoms): 47 to 97 s each on one H100.", "r²SCAN+rVV10 points that relax a cluster, with the search for lower states (first steps chosen on PET-MAD-S v1.6.0, corrected to them), in the DFT code (110 atoms): 64 s on one H100.", "RPBE points that relax a cluster, with the search for lower states (first steps chosen on PET-MAD-S v1.6.0, corrected to them), in the DFT code (110 atoms): 51 s on one H100.", "PBEsol single points of a cluster lifted off its slab, with the search for lower states, in the DFT code (2 atoms): 9 s on one H100.", "r²SCAN+rVV10 relaxation of a clean slab (108 atoms): 725 s on 16 vCPUs (AMD EPYC).", "PBEsol relaxation of a clean slab, 2 runs (108 atoms): 105 to 591 s each on 16 vCPUs (AMD EPYC).", "test of whether clusters break a slab's bonds, on the learned potential PET-MAD-S v1.6.0 (112 atoms): 154 s on 4 vCPUs (Intel Xeon).", "test of whether clusters break a slab's bonds, on the learned potential PET-OMat-S v1.0.0 (112 atoms): 173 s on 4 vCPUs (Intel Xeon).", "drawing of a cluster's random starts, 14 runs (109 to 114 atoms): 2 to 5 s each on 4 vCPUs (AMD EPYC, Intel Xeon).", "PBEsol points that relax a cluster (first steps chosen on PET-OMat-S v1.0.0, corrected to them), in the DFT code (109 atoms): 24 s on one H100.", "r²SCAN+rVV10 points that relax a cluster, with the search for lower states, in the DFT code (109 atoms): 80 s on one H100.", "RPBE relaxation of a clean slab, 2 runs (108 atoms): 111 to 871 s each on 16 vCPUs (AMD EPYC, Intel Xeon).", "RPBE points that relax a cluster, with the search for lower states, in the DFT code (109 atoms): 83 s on one H100.", "PBEsol single point of a clean slab, with the search for lower states, in the DFT code (108 atoms): 368 s on 16 vCPUs (AMD EPYC).", "PBEsol states of a free atom in the DFT code (1 atoms): 21 s on 8 vCPUs (AMD EPYC).", "PBEsol relaxation of a bulk metal in the DFT code (1 atoms): 9 s on 8 vCPUs (AMD EPYC).", "r²SCAN+rVV10 single point of a clean slab, with the search for lower states, in the DFT code (108 atoms): 645 s on 16 vCPUs (AMD EPYC).", "r²SCAN+rVV10 states of a free atom in the DFT code (1 atoms): 141 s on 8 vCPUs (AMD EPYC).", "r²SCAN+rVV10 relaxation of a bulk metal in the DFT code (1 atoms): 12 s on 8 vCPUs (AMD EPYC).", "RPBE single point of a clean slab, with the search for lower states, in the DFT code (108 atoms): 355 s on 16 vCPUs (AMD EPYC).", "RPBE states of a free atom in the DFT code (1 atoms): 17 s on 8 vCPUs (AMD EPYC).", "RPBE relaxation of a bulk metal in the DFT code (1 atoms): 14 s on 8 vCPUs (AMD EPYC)."]}